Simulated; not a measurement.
{"subject": "The ideal tensile strength of the Σ3 (110) twist boundary of Mo (bcc)", "series": ["Tensile strength of grain boundaries in Mo (bcc): twist on (110)", "Tensile strength of the Σ3 (110) twist boundary in bcc crystals"], "method": "Plane-wave PAW DFT in VASP 6.6.1 (our patched build, which its runs name), at 0 K, without vibrations or spin–orbit coupling. A periodic bicrystal is stretched along its boundaries' normal, with its width held at the bulk's and no shear strain, and its atoms are relaxed at each step. The strength is the highest normal stress on that path. r²SCAN, PBEsol and RPBE each have a path of their own, on their own lattice and with their own random shaking. The cell is too small for a crack or a dislocation to start locally, so this is an ideal strength, far above a real one. The cell has 39 sites, is 2.7 Å across at its narrowest, and has two equivalent boundaries about 15 Å apart. Their starting form was proposed by a search on potentials, relaxed by DFT in our DFT code, and scaled to VASP's lattice. Strains count from that clean cell's height. The steps are of 3% strain, until the stress has fallen by a fifth, or for three steps after its highest. A bicrystal goes on past such a fall while it has slid more than it has opened, and for up to six steps after its highest while its stress is rising again. Two more, of 1.5% and 0.75%, then start from the highest point so far, and from any earlier peak that it fell a fifth from. Each step's start is shaken by 0.02 Å, and relaxed without symmetry, by an optimiser of ours, to 0.008 eV/Å, or until its stress is 30% under the highest. So a stress that is marked as not fully relaxed shows only where we stopped, and might have fallen to nothing. No test for saddles follows, and the highest point usually lies slightly past an instability. The perfect crystal is stretched along the same direction, but unshaken and in its smallest cell, so no slip or longer wave can lower its strength. The datasets are Mo_sv, the cutoff is 450 eV, and the Gaussian smearing is 0.15 eV. The bicrystal's mesh is 4×10×1. Stresses are corrected for the basis's own (Pulay) stress, which was found from the bulk's energies, and is +0.2 GPa in r²SCAN. The k-points that are listed for the lattice's runs are counted before the crystal's symmetry reduced them. The paths have no spin. r²SCAN's highest point is also solved from a start with parallel moments on its transition metals, though a rough first run in PBEsol can remove weak ones.", "known_errors": "In our tests, other shaking and a finer k-mesh changed 15 strengths of six boundaries by a median 2%, but one by over 10% (Cu with Bi), and moved Cu's stresses before the peak by up to 9% of its strength, and Al's by about 5%. Merely rerunning an Ir boundary that rearranges changed its strength by up to 12%. Doubling the cell's narrow side lowered the strength of Mo's Σ5 (310) by 11%, and made the Σ3 (111) of Mo and W give way sooner too, but didn't change that of NiAl's Σ5 (310). A second code, our DFT code, with the unstretched cell's height and shear relaxed, gave seven r²SCAN strengths from 5% lower to 0.5% higher. ", "lab_check": "Ideal strengths of grain boundaries have no lab check, as real ones fail from flaws at far lower stresses.", "the_perfect_crystal": {"strain_percent_and_stress_GPa": {"r²SCAN": [[0.0, -0.1], [3.0, 11.5], [6.0, 21.1], [9.0, 28.9], [12.0, 34.6], [15.0, 38.7], [18.0, 41.8], [21.0, 44.1], [24.0, 45.5], [27.0, 46.1], [28.5, 46.2], [29.25, 46.1], [30.0, 46.0], [33.0, 45.4], [36.0, 44.3]], "PBEsol": [[0.0, -0.2], [3.0, 11.8], [6.0, 21.4], [9.0, 28.9], [12.0, 34.8], [15.0, 39.1], [18.0, 42.4], [21.0, 44.8], [24.0, 46.1], [27.0, 46.7], [28.5, 46.7], [29.25, 46.7], [30.0, 46.6], [33.0, 46.1], [36.0, 45.2]], "RPBE": [[0.0, -0.2], [3.0, 10.5], [6.0, 19.0], [9.0, 25.8], [12.0, 30.9], [15.0, 34.6], [18.0, 37.4], [21.0, 39.4], [24.0, 40.5], [27.0, 40.9], [27.75, 40.9], [28.5, 40.9], [30.0, 40.8], [33.0, 40.2], [36.0, 39.3]]}, "strength_GPa": {"r²SCAN": 46.2, "PBEsol": 46.7, "RPBE": 40.9}, "r²SCAN_at_the_highest_stress": {"mean_sideways_stress_GPa": 24.9, "shear_stress_on_the_plane_GPa": 0.0}}, "the_boundary": {"strain_percent_and_stress_GPa": {"r²SCAN": [[0.0, 0.0], [3.0, 11.7], [6.0, 21.3], [9.0, 28.4], [12.0, 33.8], [15.0, 37.8], [18.0, 40.8], [18.75, 41.3], [19.5, 26.5, "not fully relaxed"], [21.0, 27.0, "not fully relaxed"]], "PBEsol": [[0.0, 0.0], [3.0, 11.7], [6.0, 21.6], [9.0, 29.0], [12.0, 34.3], [15.0, 38.4], [18.0, 41.5], [18.75, 42.1], [19.5, 25.7, "not fully relaxed"], [21.0, 27.8, "not fully relaxed"]], "RPBE": [[0.0, -0.1], [3.0, 10.4], [6.0, 19.2], [9.0, 25.6], [12.0, 30.3], [15.0, 33.8], [18.0, 36.5], [18.75, 36.9], [19.5, 23.5, "not fully relaxed"], [21.0, 25.4, "not fully relaxed"]]}, "strength_GPa": {"r²SCAN": 41.3, "PBEsol": 42.1, "RPBE": 36.9}, "r²SCAN_at_the_highest_stress": {"mean_sideways_stress_GPa": 21.7, "shear_stress_on_the_plane_GPa": 0.1}, "r²SCAN_structures": {"most_stretched_bond": {"atoms": "Mo–Mo", "length_A": {"at_0_percent": 2.7, "at_the_highest_stress": 3.21}, "its_nearer_atom_from_a_boundary_A": 1.2}, "roomiest_hole": {"at_0_percent": {"radius_to_the_nearest_nucleus_A": 1.9, "that_atom's_first_distance_from_a_boundary_A": 1}, "at_the_highest_stress": {"radius_to_the_nearest_nucleus_A": 2.1, "that_atom's_first_distance_from_a_boundary_A": 1}, "at_21_percent_not_fully_relaxed": {"radius_to_the_nearest_nucleus_A": 2.6, "that_atom's_first_distance_from_a_boundary_A": 1}}, "largest_sideways_slip_between_neighbours_A": {"at_the_highest_stress": 0.1, "at_21_percent_not_fully_relaxed": 0.3}}}, "result": {"strength_GPa": {"r²SCAN": 41.3, "PBEsol": 42.1, "RPBE": 36.9}, "change_from_the_perfect_crystal_percent": {"r²SCAN": -10.5, "PBEsol": -10.0, "RPBE": -9.9}, "agreement": "The methods span 12% of the highest strength. In r²SCAN it's weaker than the perfect crystal. In PBEsol and RPBE it's within 10% of the perfect crystal, which is too close to tell."}, "structure": {"about": "The bicrystal at its highest stress, relaxed in r²SCAN, in Cartesian Å. Its boundaries began near 0.5 and 0.0 of its height.", "cell": [[7.729, 0.0, 0.0], [0.0, 2.732, 0.0], [-1.296, -1.031, 34.606]], "atoms": ["Mo 3.87 1.38 0.03", "Mo 6.44 2.31 0.16", "Mo 1.30 0.46 0.17", "Mo 5.16 0.47 2.75", "Mo 2.59 2.29 2.75", "Mo 0.01 1.38 2.77", "Mo 3.88 1.37 5.39", "Mo 1.30 0.46 5.39", "Mo 6.45 2.28 5.39", "Mo 5.16 0.46 8.00", "Mo 0.01 1.37 8.00", "Mo 2.59 2.28 8.00", "Mo 1.30 0.45 10.60", "Mo 6.45 2.28 10.61", "Mo 3.88 1.37 10.61", "Mo 0.02 1.36 13.23", "Mo 2.59 2.27 13.25", "Mo 5.17 0.45 13.25", "Mo 6.45 -0.46 15.83", "Mo 1.31 0.43 15.83", "Mo 3.88 1.35 15.97", "Mo 0.01 1.32 18.65", "Mo 5.17 -0.49 18.77", "Mo 2.58 0.39 18.78", "Mo 6.45 0.40 21.35", "Mo 1.29 -0.51 21.36", "Mo 3.87 1.31 21.38", "Mo 0.00 1.31 24.00", "Mo 2.58 0.40 24.00", "Mo 5.16 -0.51 24.00", "Mo 1.29 -0.52 26.60", "Mo 3.87 1.30 26.60", "Mo 6.45 0.39 26.60", "Mo 2.58 0.39 29.22", "Mo 0.00 1.30 29.25", "Mo 5.16 -0.52 29.24", "Mo 3.87 1.31 31.83", "Mo 1.28 -0.53 31.83", "Mo 6.44 0.39 31.96"]}, "run_times": ["r²SCAN stresses of the perfect crystal, for its lattice, in VASP (1 atoms): 109 s on 16 vCPUs (AMD EPYC).", "PBEsol stresses of the perfect crystal, for its lattice, in VASP (1 atoms): 48 s on 16 vCPUs (AMD EPYC).", "RPBE stresses of the perfect crystal, for its lattice, in VASP (1 atoms): 51 s on 16 vCPUs (AMD EPYC).", "r²SCAN relaxation in VASP, 10 runs (39 atoms): 788 to 2,720 s each on 32 vCPUs (AMD EPYC, Intel Xeon).", "r²SCAN single point from other starting moments in VASP (39 atoms): 1,276 s on 32 vCPUs (Intel Xeon).", "PBEsol relaxation in VASP, 10 runs (39 atoms): 399 to 1,639 s each on 32 vCPUs (AMD EPYC, Intel Xeon).", "RPBE relaxation in VASP, 10 runs (39 atoms): 447 to 1,145 s each on 32 vCPUs (AMD EPYC, Intel Xeon).", "r²SCAN relaxation in VASP, 15 runs (1 atoms): 71 to 168 s each on 16 vCPUs (AMD EPYC, Intel Xeon).", "r²SCAN single point from other starting moments in VASP (1 atoms): 269 s on 16 vCPUs (AMD EPYC).", "PBEsol relaxation in VASP, 15 runs (1 atoms): 30 to 53 s each on 16 vCPUs (AMD EPYC, Intel Xeon).", "RPBE relaxation in VASP, 15 runs (1 atoms): 30 to 57 s each on 16 vCPUs (AMD EPYC, Intel Xeon)."]}